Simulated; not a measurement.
{"material": "P6/mmm BaAg₅(11-21) on F-43m BeS(110)", "family": "metals on semiconductors and insulators", "design": {"substrate": "BeS", "film": "BaAg5", "fit": 1}, "method": "One abrupt interface between two stoichiometric slabs in vacuum, at 0 K, with the film strained to the substrate. Indices are on the axes of each space group's standard setting. Each crystal was relaxed beforehand in r²SCAN+rVV10 in VASP. The learned potential PET-MAD ranked its faces and endings, and with D3 chose the arrangement, and but for magnetic metals and some other magnets set the film's thinning and inner displacements and each slab's far face, which DFT holds as they are. r²SCAN+rVV10 in our DFT code (PAW, 480 eV, dipole correction) relaxed up to 6 Å on each side of the interface, and the same atoms of each slab alone, for up to three pairs of endings. The values are those of the pair with the highest work of separation less the cost of its two cuts, which is the potential's less what the bare slabs gain in DFT. Band edges are those of the unstrained bulk crystals in HSE06, plus any spin–orbit shift from r²SCAN in VASP, lined up by the atoms' potentials in each slab's middle, and followed to the interface along any field there.", "check_against_measurements": {"summary": "The barriers were compared with published measurements on 249 pairs, whatever face was measured and with a pair's two barriers related by its measured gap, and were 0.45 eV off for electrons and 0.53 for holes (root mean square), with the largest misses on wide gaps. Their differences between two substrates under one metal beat predicting none, though for electrons only narrowly without the gaps of over 5 eV, but those between two metals on one substrate didn't: they were 0.44 eV off against 0.38, though 70% of those measured at 0.2 eV or more had the right sign. The works were compared with those of 62 pairs, mostly from liquid drops on ceramics or glass and then raised by 28% (the median by which the solid metals' calculated surface energies exceed their liquids' measured surface tensions), and were 0.76 J/m² too high on average, most of all on nitrides, SiC and diamond, and their differences were worse than predicting none (1.04 against 0.54 J/m²). The dipole is unchecked. Where two metals' barriers were calculated to differ by 0.65 eV or more, the measured difference was typically a third of that, so a ranking of metals is the calculation's, and may not hold in real contacts. The 25 electron barriers that were calculated at 0.6 eV or less, with 1.5 eV or more for holes, were 0.5 eV too low on average. About a fifth of the library was added after this comparison: most of its magnets, ordered alloys and semimetals, every crystal of over 24 atoms, and those with Pr, Nd or a noble gas. Eleven electron barriers with those metals, seven of them Cr's, were then 0.77 eV off, or 0.43 without Cr on BN, which was 2.2 eV too low. Three more were stopped unfinished.", "properties": {"electron barrier": {"bar": "missed, with an error in a change of substrate of 0.63 eV, against a bar of 0.40 and 1.31 for predicting no change", "least_change_taken_as_resolved": "0.65 eV"}, "hole barrier": {"bar": "missed, with an error in a change of substrate of 0.80 eV, against a bar of 0.40 and 1.71 for predicting no change", "least_change_taken_as_resolved": "0.8 eV"}}, "failed": {"a barrier's change between two metals on one substrate": "an error of 0.44 eV, against a bar of 0.40 and 0.38 for predicting no change", "work of separation": "an error in a change of 1.04 J/m², against a bar of 0.45 and 0.54 for predicting no change"}}, "known_limit": "Against measurements of liquid metals on crystals with a gap, this method's works of separation did worse than predicting no change. They are those of ideal, clean faces, and can be many times the measured ones, above all on diamond, SiC and nitrides. Our DFT code often warns that a k-mesh, which is shifted off Γ, lacks the crystal's symmetry. For 107 bulk crystals with that warning, the HSE06 gaps were within 0.1 eV of VASP's. Its effect on the slabs is untested.", "warnings": ["Nothing tests how far the two crystals would react in time, or whether this interface could be grown. Other faces, endings or oxygen contents can give very different values."], "substrate": {"formula": "BeS", "space_group": "F-43m", "lattice_lengths_A": [4.865, 4.865, 4.865], "face": "(110)", "cells_in_the_ending": 1, "outer_planes_before_relaxing": "BeS, BeS at 1.7 Å", "on_the_relaxed_bare_face": "each element's outermost atom lies at a depth of 0.0 Å for S and 0.5 Å for Be", "hse06_gap_eV": 4.08, "r2scan_rvv10_gap_without_spin_orbit_coupling_eV": 3.53, "spin_orbit_coupling_included": false, "bare_ionisation_energy_eV": 7.18, "bare_electron_affinity_eV": 3.1}, "film": {"formula": "BaAg5", "space_group": "P6/mmm", "lattice_lengths_A": [5.825, 5.825, 4.541], "face": "(11-21)", "cells_in_the_ending": 1, "outer_planes_before_relaxing": "BaAg₄, Ag at 1.2 Å, BaAg₄ at 2.5 Å", "on_the_relaxed_bare_face": "each element's outermost atom lies at a depth of 0.0 Å for Ba and 0.1 Å for Ag", "note": "The lattice lengths are the unstrained crystal's, and the bare levels the strained film's.", "bare_work_function_eV": 3.29}, "fit": "2 cells of BaAg₅(11-21) on 6 of BeS(110), with [1-100] along [001], in 100.4 Å² and 192 atoms; the film is strained by −3.6% and −4.3% in the plane and +4.7% along its normal", "values": {"electron_barrier_eV": 1.5, "hole_barrier_eV": 2.58, "work_of_separation_J_per_m2": 0.57, "shortest_distance_across_A": 2.59, "interface_dipole_eV": -1.3}, "standard_errors": {"work_of_separation_J_per_m2": 0.02, "electron_barrier_eV": 0.31, "hole_barrier_eV": 0.31, "interface_dipole_eV": 0.26, "shortest_distance_across_A": 0.01}, "definitions": {"electron_barrier_eV": "The substrate's conduction edge less the Fermi level.", "hole_barrier_eV": "The Fermi level less the substrate's valence edge.", "work_of_separation_J_per_m2": "The energy to part the interface into two relaxed slabs, with the film still strained.", "shortest_distance_across_A": "The shortest distance between an atom of the substrate and one of the film.", "interface_dipole_eV": "How far joining raises the film's levels against the substrate's, from where a common vacuum level puts them.", "standard_errors": "Rough allowances for tied endings, a field in a slab, charge in r²SCAN's bands or a semimetal's gap on the k-mesh. They aren't statistical, and leave out the method's own error."}, "search": ["the learned potential PET-MAD, with D3's dispersion, relaxed 32 placings of 2 pairs of endings, and has a work of separation of 0.64 J/m² for this one", "BeS ends, before relaxing and in one cell of its face, in BeS, BeS at 1.7 Å", "BaAg₅ ends, before relaxing and in one cell of its face, in BaAg₄, Ag at 1.2 Å, BaAg₄ at 2.5 Å"], "other_endings": ["in the same DFT with BaAg₅ ending in Ag, BaAg₄ at 1.2 Å, Ag at 2.5 Å, which ranks 0.03 J/m² behind: electron barrier 0.88 eV, hole barrier 3.20 eV, dipole −0.78 eV and work of separation 0.53 J/m², with a bare work function of 3.19 eV for BaAg₅ and Ag–Be nearest across (its joined cell's furthest atom, of Ba, moved 0.59 Å)", "another pair of endings ties with the first, in this ranking or in the potential's alone, so its values could have come first"], "bonding": "shortest distance across 2.59 Å (Ag–Be, the film's atom first); contacts within 1.17 times their covalent radii and 0.7 Å of both atoms' shortest: Ag–Be 5.0 per nm² at 2.59–2.78 Å, Ag–S 1.0 per nm² at 2.61 Å, Ba–S 3.0 per nm² at 2.92–3.17 Å", "structure": {"cell_A": [[0.0, 9.729, 0.0], [-10.32, 0.0, 0.0], [0.0, 0.0, 44.8]], "symbols": "Be S Be S Be S Be S Be S Be S Be S Be S Be S Be S Be S Be S Be S Be S Be S Be S Be S Be S Be S Be S Be S Be S Be S Be S Be S Be S Be S Be S Be S Be S Be S Be S Be S Be S Be S Be S Be S Be S Be S Be S Be S Be S Be S Be S Be S Be S Be S Be S Be S Be S Be S Be S Be S Be S Be S Be S Be S Be S Be S Be S Be S Be S Be S Be S Be S Be S Ag Ba Ag Ag Ag Ag Ag Ba Ag Ag Ag Ag Ag Ba Ag Ag Ag Ag Ag Ba Ag Ag Ag Ag Ag Ba Ag Ag Ag Ag Ag Ba Ag Ag Ag Ag Ag Ba Ag Ag Ag Ag Ag Ba Ag Ag Ag Ag Ag Ba Ag Ag Ag Ag Ag Ba Ag Ag Ag Ag", "substrate_atoms": 132, "positions_from_the_learned_potential_A": [[-6.88, 9.39, 7.4], [-5.16, 3.59, 6.91], [-5.16, 2.43, 8.66], [-6.88, 1.22, 8.71], [-6.88, 9.73, 10.44], [-5.16, 3.64, 10.41], [-5.16, 2.43, 12.14], [-6.88, 1.22, 12.14], [-6.88, 0.0, 13.86], [-5.16, 3.65, 13.86], [-5.16, 2.43, 15.58], [-6.88, 1.22, 15.58], [-6.88, 0.0, 17.3], [-5.16, 3.65, 17.3], [-5.16, 2.43, 19.02], [-6.88, 1.22, 19.02], [-6.89, 9.73, 20.69], [-5.17, 3.65, 20.74], [-5.15, 2.43, 22.42], [-6.88, 1.24, 22.47], [-6.87, 9.38, 23.74], [-5.18, 3.6, 24.17], [-6.88, 4.53, 7.4], [-5.16, 8.45, 6.91], [-5.16, 7.3, 8.66], [-6.88, 6.08, 8.71], [-6.88, 4.86, 10.44], [-5.16, 8.51, 10.41], [-5.16, 7.3, 12.14], [-6.88, 6.08, 12.14], [-6.88, 4.86, 13.86], [-5.16, 8.51, 13.86], [-5.16, 7.3, 15.58], [-6.88, 6.08, 15.58], [-6.88, 4.86, 17.3], [-5.16, 8.51, 17.3], [-5.16, 7.3, 19.02], [-6.88, 6.08, 19.02], [-6.88, 4.87, 20.7], [-5.16, 8.53, 20.74], [-5.15, 7.31, 22.44], [-6.88, 6.13, 22.44], [-6.86, 4.8, 23.98], [-5.14, 8.46, 24.21], [-3.44, 9.39, 7.4], [-1.72, 3.59, 6.91], [-1.72, 2.43, 8.66], [-3.44, 1.22, 8.71], [-3.44, 9.73, 10.44], [-1.72, 3.64, 10.41], [-1.72, 2.43, 12.14], [-3.44, 1.22, 12.14], [-3.44, 0.0, 13.86], [-1.72, 3.65, 13.86], [-1.72, 2.43, 15.58], [-3.44, 1.22, 15.58], [-3.44, 0.0, 17.3], [-1.72, 3.65, 17.3], [-1.72, 2.43, 19.02], [-3.44, 1.22, 19.02], [-3.44, 0.01, 20.71], [-1.72, 3.65, 20.74], [-1.72, 2.42, 22.42], [-3.44, 1.23, 22.46], [-3.45, 9.61, 24.0], [-1.74, 3.62, 24.16], [-3.44, 4.53, 7.4], [-1.72, 8.45, 6.91], [-1.72, 7.3, 8.66], [-3.44, 6.08, 8.71], [-3.44, 4.86, 10.44], [-1.72, 8.51, 10.41], [-1.72, 7.3, 12.14], [-3.44, 6.08, 12.14], [-3.44, 4.86, 13.86], [-1.72, 8.51, 13.86], [-1.72, 7.3, 15.58], [-3.44, 6.08, 15.58], [-3.44, 4.86, 17.3], [-1.72, 8.51, 17.3], [-1.72, 7.3, 19.02], [-3.44, 6.08, 19.02], [-3.44, 4.86, 20.69], [-1.72, 8.53, 20.71], [-1.71, 7.29, 22.37], [-3.44, 6.1, 22.44], [-3.47, 4.59, 23.8], [-1.71, 8.52, 24.03], [-0.0, 9.39, 7.4], [-8.6, 3.59, 6.91], [-8.6, 2.43, 8.66], [-10.32, 1.22, 8.71], [-10.32, 9.73, 10.44], [-8.6, 3.64, 10.41], [-8.6, 2.43, 12.14], [0.0, 1.22, 12.14], [-10.32, 0.0, 13.86], [-8.6, 3.65, 13.86], [-8.6, 2.43, 15.58], [-10.32, 1.22, 15.58], [-10.32, 0.0, 17.3], [-8.6, 3.65, 17.3], [-8.6, 2.43, 19.02], [-10.32, 1.22, 19.02], [-10.32, 0.01, 20.72], [-8.6, 3.65, 20.74], [-8.62, 2.44, 22.42], [-10.31, 1.23, 22.49], [-10.31, 9.65, 24.1], [-8.59, 3.65, 24.16], [-0.0, 4.53, 7.4], [-8.6, 8.45, 6.91], [-8.6, 7.3, 8.66], [-10.32, 6.08, 8.71], [-10.32, 4.86, 10.44], [-8.6, 8.51, 10.41], [-8.6, 7.3, 12.14], [0.0, 6.08, 12.14], [-10.32, 4.86, 13.86], [-8.6, 8.51, 13.86], [-8.6, 7.3, 15.58], [-10.32, 6.08, 15.58], [-10.32, 4.86, 17.3], [-8.6, 8.51, 17.3], [-8.6, 7.3, 19.02], [-10.32, 6.08, 19.02], [-10.31, 4.86, 20.7], [-8.61, 8.52, 20.75], [-8.61, 7.32, 22.46], [-10.32, 6.1, 22.46], [-0.01, 4.66, 23.91], [-8.6, 8.48, 24.23], [-8.42, 2.29, 37.89], [-1.43, 2.28, 37.32], [-1.25, 8.71, 36.87], [-1.24, 5.6, 36.88], [-3.86, 9.53, 36.77], [-3.86, 4.77, 36.77], [-4.53, 2.28, 35.6], [-7.89, 2.28, 34.38], [-2.61, 3.81, 34.37], [-2.6, 0.75, 34.37], [-0.07, 9.54, 34.27], [-0.07, 4.75, 34.27], [-0.77, 2.28, 33.03], [-4.08, 2.28, 31.77], [-9.24, 3.87, 31.77], [-9.24, 0.68, 31.77], [-1.5, 4.71, 31.77], [-1.5, 9.58, 31.77], [-7.38, 2.28, 30.51], [-0.33, 2.26, 29.16], [-0.33, 8.73, 29.32], [-0.34, 5.58, 29.17], [-2.94, 9.62, 29.25], [-2.91, 4.72, 29.25], [-3.52, 2.34, 27.94], [-1.97, 7.35, 26.74], [-1.71, 4.05, 26.76], [-1.72, 1.11, 26.08], [-9.63, 0.02, 26.77], [-9.48, 4.99, 26.65], [-3.26, 7.15, 37.89], [-6.59, 7.15, 37.32], [-6.41, 3.84, 36.87], [-6.4, 0.73, 36.88], [-9.02, 4.66, 36.77], [-9.02, 9.64, 36.77], [-9.69, 7.15, 35.6], [-2.73, 7.14, 34.38], [-7.77, 8.68, 34.37], [-7.76, 5.62, 34.37], [-5.23, 4.67, 34.27], [-5.23, 9.62, 34.27], [-5.93, 7.14, 33.03], [-9.24, 7.14, 31.77], [-4.08, 8.74, 31.77], [-4.08, 5.55, 31.77], [-6.66, 9.58, 31.77], [-6.66, 4.71, 31.77], [-2.22, 7.14, 30.51], [-5.54, 7.14, 29.26], [-5.48, 3.81, 29.27], [-5.51, 0.77, 29.11], [-8.06, 4.73, 29.21], [-8.07, 9.65, 29.21], [-8.74, 7.23, 28.04], [-6.98, 2.47, 26.49], [-6.91, 8.85, 26.71], [-6.89, 5.98, 26.34], [-4.43, 4.87, 26.82], [-4.29, 0.1, 26.63]], "relaxed_positions_A": [[-6.88, 9.39, 7.4], [-5.16, 3.59, 6.91], [-5.16, 2.43, 8.66], [-6.88, 1.22, 8.71], [-6.88, 9.73, 10.44], [-5.16, 3.64, 10.41], [-5.16, 2.43, 12.14], [-6.88, 1.22, 12.14], [-6.88, 0.0, 13.86], [-5.16, 3.65, 13.86], [-5.16, 2.43, 15.58], [-6.88, 1.22, 15.58], [-6.88, 0.0, 17.3], [-5.16, 3.65, 17.3], [-5.16, 2.43, 19.02], [-6.88, 1.22, 19.02], [-6.88, 9.7, 20.71], [-5.16, 3.64, 20.73], [-5.15, 2.41, 22.44], [-6.88, 1.21, 22.44], [-6.86, 9.38, 23.76], [-5.2, 3.55, 24.18], [-6.88, 4.53, 7.4], [-5.16, 8.45, 6.91], [-5.16, 7.3, 8.66], [-6.88, 6.08, 8.71], [-6.88, 4.86, 10.44], [-5.16, 8.51, 10.41], [-5.16, 7.3, 12.14], [-6.88, 6.08, 12.14], [-6.88, 4.86, 13.86], [-5.16, 8.51, 13.86], [-5.16, 7.3, 15.58], [-6.88, 6.08, 15.58], [-6.88, 4.86, 17.3], [-5.16, 8.51, 17.3], [-5.16, 7.3, 19.02], [-6.88, 6.08, 19.02], [-6.88, 4.86, 20.73], [-5.16, 8.5, 20.73], [-5.14, 7.28, 22.46], [-6.88, 6.1, 22.45], [-6.87, 4.75, 24.0], [-5.14, 8.45, 24.21], [-3.44, 9.39, 7.4], [-1.72, 3.59, 6.91], [-1.72, 2.43, 8.66], [-3.44, 1.22, 8.71], [-3.44, 9.73, 10.44], [-1.72, 3.64, 10.41], [-1.72, 2.43, 12.14], [-3.44, 1.22, 12.14], [-3.44, 0.0, 13.86], [-1.72, 3.65, 13.86], [-1.72, 2.43, 15.58], [-3.44, 1.22, 15.58], [-3.44, 0.0, 17.3], [-1.72, 3.65, 17.3], [-1.72, 2.43, 19.02], [-3.44, 1.22, 19.02], [-3.44, -0.01, 20.73], [-1.72, 3.65, 20.73], [-1.72, 2.4, 22.42], [-3.45, 1.21, 22.45], [-3.45, 9.65, 24.09], [-1.74, 3.56, 24.15], [-3.44, 4.53, 7.4], [-1.72, 8.45, 6.91], [-1.72, 7.3, 8.66], [-3.44, 6.08, 8.71], [-3.44, 4.86, 10.44], [-1.72, 8.51, 10.41], [-1.72, 7.3, 12.14], [-3.44, 6.08, 12.14], [-3.44, 4.86, 13.86], [-1.72, 8.51, 13.86], [-1.72, 7.3, 15.58], [-3.44, 6.08, 15.58], [-3.44, 4.86, 17.3], [-1.72, 8.51, 17.3], [-1.72, 7.3, 19.02], [-3.44, 6.08, 19.02], [-3.44, 4.85, 20.74], [-1.72, 8.5, 20.71], [-1.71, 7.26, 22.41], [-3.44, 6.05, 22.49], [-3.48, 4.63, 24.03], [-1.7, 8.54, 24.02], [-0.0, 9.39, 7.4], [-8.6, 3.59, 6.91], [-8.6, 2.43, 8.66], [-10.32, 1.22, 8.71], [-10.32, 9.73, 10.44], [-8.6, 3.64, 10.41], [-8.6, 2.43, 12.14], [0.0, 1.22, 12.14], [-10.32, 0.0, 13.86], [-8.6, 3.65, 13.86], [-8.6, 2.43, 15.58], [-10.32, 1.22, 15.58], [-10.32, 0.0, 17.3], [-8.6, 3.65, 17.3], [-8.6, 2.43, 19.02], [-10.32, 1.22, 19.02], [-10.32, -0.01, 20.75], [-8.6, 3.65, 20.72], [-8.62, 2.42, 22.42], [-10.31, 1.22, 22.48], [-10.3, 9.69, 24.18], [-8.6, 3.62, 24.12], [-0.0, 4.53, 7.4], [-8.6, 8.45, 6.91], [-8.6, 7.3, 8.66], [-10.32, 6.08, 8.71], [-10.32, 4.86, 10.44], [-8.6, 8.51, 10.41], [-8.6, 7.3, 12.14], [0.0, 6.08, 12.14], [-10.32, 4.86, 13.86], [-8.6, 8.51, 13.86], [-8.6, 7.3, 15.58], [-10.32, 6.08, 15.58], [-10.32, 4.86, 17.3], [-8.6, 8.51, 17.3], [-8.6, 7.3, 19.02], [-10.32, 6.08, 19.02], [-10.32, 4.87, 20.75], [-8.61, 8.5, 20.74], [-8.63, 7.29, 22.5], [-10.32, 6.06, 22.52], [-0.03, 4.7, 24.16], [-8.59, 8.49, 24.24], [-8.39, 2.4, 37.89], [-1.41, 2.39, 37.31], [-1.22, 8.82, 36.87], [-1.22, 5.71, 36.88], [-3.84, 9.64, 36.76], [-3.84, 4.88, 36.76], [-4.51, 2.39, 35.6], [-7.87, 2.39, 34.38], [-2.58, 3.92, 34.36], [-2.58, 0.86, 34.37], [-0.05, 9.65, 34.27], [-0.05, 4.86, 34.27], [-0.75, 2.39, 33.03], [-4.05, 2.39, 31.77], [-9.22, 3.98, 31.77], [-9.21, 0.79, 31.77], [-1.48, 4.82, 31.77], [-1.48, 9.69, 31.77], [-7.37, 2.4, 30.49], [-0.33, 2.38, 29.11], [-0.33, 8.83, 29.3], [-0.34, 5.71, 29.15], [-2.95, 9.73, 29.28], [-2.92, 4.84, 29.22], [-3.47, 2.45, 27.96], [-2.02, 7.48, 26.73], [-1.72, 4.21, 26.69], [-1.66, 1.24, 25.99], [-9.62, 0.05, 26.75], [-9.55, 5.21, 26.57], [-3.23, 7.26, 37.89], [-6.57, 7.26, 37.31], [-6.38, 3.95, 36.87], [-6.38, 0.84, 36.88], [-9.0, 4.77, 36.76], [-9.0, 9.75, 36.76], [-9.67, 7.26, 35.6], [-2.71, 7.25, 34.38], [-7.74, 8.79, 34.36], [-7.74, 5.73, 34.37], [-5.21, 4.78, 34.27], [-5.21, 9.73, 34.27], [-5.91, 7.25, 33.03], [-9.21, 7.25, 31.77], [-4.06, 8.85, 31.77], [-4.05, 5.66, 31.77], [-6.64, 9.69, 31.77], [-6.64, 4.82, 31.77], [-2.21, 7.25, 30.5], [-5.5, 7.24, 29.22], [-5.48, 3.91, 29.22], [-5.52, 0.86, 29.07], [-8.06, 4.86, 29.23], [-8.09, 9.76, 29.22], [-8.69, 7.33, 28.07], [-7.09, 2.57, 26.53], [-6.83, 8.96, 26.76], [-6.9, 6.04, 26.3], [-4.4, 4.97, 26.74], [-4.24, 0.29, 26.56]], "largest_force_eV_per_A": 0.055}, "run_times": ["structure search with the learned potential PET-MAD and D3 (192 atoms): 502 s on 16 vCPUs (AMD EPYC).", "r²SCAN+rVV10 potentials and edges of a bulk crystal in our DFT code (2 atoms): 4 s on 16 vCPUs (AMD EPYC).", "HSE06 band edges of a bulk crystal in our DFT code (2 atoms): 6 s on 16 vCPUs (AMD EPYC).", "r²SCAN+rVV10 relaxation of a slab in our DFT code, 5 runs (60 to 192 atoms): 53 to 691 s each on 16 vCPUs (AMD EPYC).", "r²SCAN+rVV10 single point of a slab in our DFT code, 5 runs (60 to 192 atoms): 106 to 617 s each on 16 vCPUs (AMD EPYC, Intel Xeon)."]}